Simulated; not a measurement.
{"material": "R-3m PdCoO₂(01-12) on Pm-3m ScF₃(110)", "family": "metals on semiconductors and insulators", "design": {"substrate": "ScF3", "film": "PdCoO2", "fit": 1}, "method": "One abrupt interface between two stoichiometric slabs in vacuum, at 0 K, with the film strained to the substrate. Indices are on the axes of each space group's standard setting. Each crystal was relaxed beforehand in r²SCAN+rVV10 in VASP. The learned potential PET-MAD ranked its faces and endings, and with D3 chose the arrangement, and but for magnetic metals and some other magnets set the film's thinning and inner displacements and each slab's far face, which DFT holds as they are. r²SCAN+rVV10 in our DFT code (PAW, 480 eV, dipole correction) relaxed up to 6 Å on each side of the interface, and the same atoms of each slab alone, for up to three pairs of endings. The values are those of the pair with the highest work of separation less the cost of its two cuts, which is the potential's less what the bare slabs gain in DFT. Band edges are those of the unstrained bulk crystals in HSE06, plus any spin–orbit shift from r²SCAN in VASP, lined up by the atoms' potentials in each slab's middle, and followed to the interface along any field there.", "check_against_measurements": {"summary": "The barriers were compared with published measurements on 249 pairs, whatever face was measured and with a pair's two barriers related by its measured gap, and were 0.45 eV off for electrons and 0.53 for holes (root mean square), with the largest misses on wide gaps. Their differences between two substrates under one metal beat predicting none, though for electrons only narrowly without the gaps of over 5 eV, but those between two metals on one substrate didn't: they were 0.44 eV off against 0.38, though 70% of those measured at 0.2 eV or more had the right sign. The works were compared with those of 62 pairs, mostly from liquid drops on ceramics or glass and then raised by 28% (the median by which the solid metals' calculated surface energies exceed their liquids' measured surface tensions), and were 0.76 J/m² too high on average, most of all on nitrides, SiC and diamond, and their differences were worse than predicting none (1.04 against 0.54 J/m²). The dipole is unchecked. Where two metals' barriers were calculated to differ by 0.65 eV or more, the measured difference was typically a third of that, so a ranking of metals is the calculation's, and may not hold in real contacts. The 25 electron barriers that were calculated at 0.6 eV or less, with 1.5 eV or more for holes, were 0.5 eV too low on average. About a fifth of the library was added after this comparison: most of its magnets, ordered alloys and semimetals, every crystal of over 24 atoms, and those with Pr, Nd or a noble gas. Eleven electron barriers with those metals, seven of them Cr's, were then 0.77 eV off, or 0.43 without Cr on BN, which was 2.2 eV too low. Three more were stopped unfinished.", "properties": {"electron barrier": {"bar": "missed, with an error in a change of substrate of 0.63 eV, against a bar of 0.40 and 1.31 for predicting no change", "least_change_taken_as_resolved": "0.65 eV"}, "hole barrier": {"bar": "missed, with an error in a change of substrate of 0.80 eV, against a bar of 0.40 and 1.71 for predicting no change", "least_change_taken_as_resolved": "0.8 eV"}}, "failed": {"a barrier's change between two metals on one substrate": "an error of 0.44 eV, against a bar of 0.40 and 0.38 for predicting no change", "work of separation": "an error in a change of 1.04 J/m², against a bar of 0.45 and 0.54 for predicting no change"}}, "warnings": ["Nothing tests how far the two crystals would react in time, or whether this interface could be grown. Other faces, endings or oxygen contents can give very different values."], "caution": "Some of these results are doubtful; see the notes after them.", "substrate": {"formula": "ScF3", "space_group": "Pm-3m", "lattice_lengths_A": [4.032, 4.032, 4.032], "face": "(110)", "cells_in_the_ending": 1, "outer_planes_before_relaxing": "F, ScF at 1.4 Å, F₂ at 2.9 Å (the cut goes through a plane of F₂, and leaves it partly filled, with F)", "on_the_relaxed_bare_face": "each element's outermost atom lies at a depth of 0.0 Å for F and 1.8 Å for Sc", "hse06_gap_eV": 8.79, "r2scan_rvv10_gap_without_spin_orbit_coupling_eV": 6.98, "spin_orbit_coupling_included": false, "bare_ionisation_energy_eV": 12.75, "bare_electron_affinity_eV": 3.96}, "film": {"formula": "PdCoO2", "space_group": "R-3m", "lattice_lengths_A": [2.817, 2.817, 17.74], "face": "(01-12)", "cells_in_the_ending": 1, "outer_planes_before_relaxing": "O, PdCo at 0.5 Å, O at 1.1 Å, O at 2.4 Å", "on_the_relaxed_bare_face": "each element's outermost atom lies at a depth of 0.0 Å for O, 0.5 Å for Co and 0.6 Å for Pd", "note": "The lattice lengths are the unstrained crystal's, and the bare levels the strained film's.", "bare_work_function_eV": 5.08}, "fit": "4 cells of PdCoO₂(01-12) on 3 of ScF₃(110), with [2-1-10] along [1-10], in 69.0 Å² and 164 atoms; the film is strained by +1.2% and −1.4% in the plane and +0.3% along its normal", "values": {"electron_barrier_eV": 3.2, "hole_barrier_eV": 5.59, "work_of_separation_J_per_m2": 0.76, "shortest_distance_across_A": 1.87, "interface_dipole_eV": -2.08}, "standard_errors": {}, "definitions": {"electron_barrier_eV": "The substrate's conduction edge less the Fermi level.", "hole_barrier_eV": "The Fermi level less the substrate's valence edge.", "work_of_separation_J_per_m2": "The energy to part the interface into two relaxed slabs, with the film still strained.", "shortest_distance_across_A": "The shortest distance between an atom of the substrate and one of the film.", "interface_dipole_eV": "How far joining raises the film's levels against the substrate's, from where a common vacuum level puts them."}, "search": ["the learned potential PET-MAD, with D3's dispersion, relaxed 32 placings, and has a work of separation of 0.73 J/m² for this one", "ScF₃ ends, before relaxing and in one cell of its face, in F, ScF at 1.4 Å, F₂ at 2.9 Å (the cut goes through a plane of F₂, and leaves it partly filled, with F)", "PdCoO₂ ends, before relaxing and in one cell of its face, in O, PdCo at 0.5 Å, O at 1.1 Å, O at 2.4 Å"], "other_endings": [], "bonding": "shortest distance across 1.87 Å (Co–F, the film's atom first); contacts within 1.17 times their covalent radii and 0.7 Å of both atoms' shortest: Co–F 2.9 per nm² at 1.87–1.92 Å, O–Sc 2.9 per nm² at 2.20–2.34 Å, Pd–Sc 2.9 per nm² at 2.92–3.11 Å", "structure": {"cell_A": [[0.0, 5.701, 0.0], [-12.095, 0.0, 0.0], [0.0, 0.0, 44.8]], "symbols": "F Sc F F F Sc F F F Sc F F F Sc F F F Sc F F F Sc F F F Sc F F F Sc F F F Sc F F F Sc F F F Sc F F F Sc F F F Sc F F F Sc F F F Sc F F F Sc F F F Sc F F F Sc F F F Sc F F F Sc F F F Sc F F O Co Pd O O Co Pd O O Co Pd O O Co Pd O O Co Pd O O Co Pd O O Co Pd O O Co Pd O O Co Pd O O Co Pd O O Co Pd O O Co Pd O O Co Pd O O Co Pd O O Co Pd O O Co Pd O O Co Pd O O Co Pd O O Co Pd O O Co Pd O", "substrate_atoms": 84, "positions_from_the_learned_potential_A": [[-8.06, 0.72, 6.7], [-8.06, 0.01, 8.38], [-6.04, 5.47, 8.41], [-8.06, 4.08, 9.62], [-8.06, 1.38, 9.79], [-8.06, 2.85, 11.18], [-6.04, 2.85, 11.2], [-8.06, 1.43, 12.59], [-8.06, 4.28, 12.59], [-8.06, 0.0, 14.02], [-6.05, 0.0, 14.02], [-8.06, 4.28, 15.44], [-8.06, 1.43, 15.44], [-8.06, 2.85, 16.87], [-6.05, 2.85, 16.87], [-8.06, 1.43, 18.29], [-8.06, 4.28, 18.29], [-8.06, 0.0, 19.72], [-6.05, 0.0, 19.72], [-8.06, 4.28, 21.14], [-8.06, 1.43, 21.14], [-8.06, 2.84, 22.56], [-6.04, 2.81, 22.55], [-8.1, 1.25, 23.83], [-7.93, 4.12, 24.16], [-8.07, 0.03, 25.38], [-5.98, 0.22, 25.24], [-8.9, 1.58, 26.3], [-4.03, 0.72, 6.7], [-4.03, 0.01, 8.38], [-2.01, 5.47, 8.41], [-4.03, 4.08, 9.62], [-4.03, 1.38, 9.79], [-4.03, 2.85, 11.18], [-2.01, 2.85, 11.2], [-4.03, 1.43, 12.59], [-4.03, 4.28, 12.59], [-4.03, 0.0, 14.02], [-2.02, 0.0, 14.02], [-4.03, 4.28, 15.44], [-4.03, 1.43, 15.44], [-4.03, 2.85, 16.87], [-2.02, 2.85, 16.87], [-4.03, 1.43, 18.29], [-4.03, 4.28, 18.29], [-4.03, 0.0, 19.72], [-2.02, 0.0, 19.72], [-4.03, 4.28, 21.14], [-4.03, 1.43, 21.14], [-4.03, 2.86, 22.5], [-2.02, 2.94, 22.61], [-3.91, 1.23, 23.7], [-4.21, 4.02, 24.18], [-3.99, 0.04, 25.17], [-2.05, 5.24, 25.12], [-3.32, 1.41, 26.43], [-0.0, 0.72, 6.7], [-12.09, 0.01, 8.38], [-10.07, 5.47, 8.41], [-0.0, 4.08, 9.62], [-12.09, 1.38, 9.79], [-12.09, 2.85, 11.18], [-10.08, 2.85, 11.2], [0.0, 1.43, 12.59], [0.0, 4.28, 12.59], [0.0, 0.0, 14.02], [-10.08, 0.0, 14.02], [0.0, 4.28, 15.44], [0.0, 1.43, 15.44], [0.0, 2.85, 16.87], [-10.08, 2.85, 16.87], [0.0, 1.43, 18.29], [0.0, 4.28, 18.29], [0.0, 0.0, 19.72], [-10.08, 0.0, 19.72], [0.0, 4.28, 21.14], [0.0, 1.43, 21.14], [-12.09, 2.82, 22.58], [-10.07, 2.86, 22.6], [-0.07, 1.19, 23.87], [-12.01, 4.04, 24.17], [-0.03, 5.63, 25.42], [-10.04, 5.08, 25.62], [-11.46, 1.48, 26.4], [-11.99, 5.63, 38.1], [-10.97, 4.21, 37.55], [-1.76, 5.63, 37.51], [-9.77, 5.63, 37.08], [-11.36, 4.21, 35.75], [-10.24, 5.63, 35.23], [-1.18, 4.21, 35.2], [-9.13, 4.21, 34.68], [-10.75, 5.63, 33.4], [-9.63, 4.21, 32.86], [-0.56, 5.63, 32.86], [-8.52, 5.64, 32.32], [-10.15, 4.21, 31.05], [-9.03, 5.64, 30.5], [-12.06, 4.2, 30.51], [-1.87, 4.22, 29.97], [-9.52, 5.63, 28.68], [-2.3, 4.21, 28.17], [-11.45, 5.61, 28.27], [-1.21, 5.6, 27.57], [-5.94, 5.63, 38.1], [-4.92, 4.21, 37.55], [-7.81, 5.63, 37.51], [-3.72, 5.63, 37.08], [-5.31, 4.21, 35.75], [-4.2, 5.63, 35.23], [-7.22, 4.21, 35.2], [-3.08, 4.21, 34.68], [-4.7, 5.63, 33.4], [-3.59, 4.21, 32.86], [-6.61, 5.63, 32.86], [-2.47, 5.64, 32.31], [-4.1, 4.21, 31.05], [-2.99, 5.64, 30.48], [-6.01, 4.22, 30.53], [-7.92, 4.22, 29.98], [-3.5, 5.64, 28.64], [-8.37, 4.19, 28.2], [-5.43, 5.61, 28.11], [-7.37, 5.58, 27.46], [-11.99, 2.78, 38.1], [-10.97, 1.36, 37.55], [-1.76, 2.78, 37.51], [-9.77, 2.78, 37.08], [-11.36, 1.36, 35.75], [-10.24, 2.78, 35.23], [-1.18, 1.36, 35.2], [-9.13, 1.36, 34.68], [-10.75, 2.78, 33.4], [-9.63, 1.36, 32.86], [-0.56, 2.78, 32.86], [-8.52, 2.78, 32.33], [-10.14, 1.36, 31.05], [-9.03, 2.78, 30.51], [-12.06, 1.36, 30.53], [-1.87, 1.36, 29.92], [-9.53, 2.79, 28.69], [-2.35, 1.37, 28.11], [-11.5, 2.84, 28.22], [-1.27, 2.84, 27.63], [-5.94, 2.78, 38.1], [-4.92, 1.36, 37.55], [-7.81, 2.78, 37.51], [-3.72, 2.78, 37.08], [-5.31, 1.36, 35.75], [-4.2, 2.78, 35.23], [-7.22, 1.36, 35.2], [-3.08, 1.36, 34.68], [-4.7, 2.78, 33.4], [-3.59, 1.36, 32.86], [-6.61, 2.78, 32.86], [-2.47, 2.78, 32.32], [-4.09, 1.36, 31.05], [-2.98, 2.78, 30.5], [-6.01, 1.35, 30.51], [-7.92, 1.35, 29.93], [-3.48, 2.79, 28.68], [-8.39, 1.39, 28.11], [-5.44, 2.8, 28.27], [-7.28, 2.83, 27.67]], "relaxed_positions_A": [[-8.06, 0.72, 6.7], [-8.06, 0.01, 8.38], [-6.04, 5.47, 8.41], [-8.06, 4.08, 9.62], [-8.06, 1.38, 9.79], [-8.06, 2.85, 11.18], [-6.04, 2.85, 11.2], [-8.06, 1.43, 12.59], [-8.06, 4.28, 12.59], [-8.06, 0.0, 14.02], [-6.05, 0.0, 14.02], [-8.06, 4.28, 15.44], [-8.06, 1.43, 15.44], [-8.06, 2.85, 16.87], [-6.05, 2.85, 16.87], [-8.06, 1.43, 18.29], [-8.06, 4.28, 18.29], [-8.06, 0.0, 19.72], [-6.05, 0.0, 19.72], [-8.06, 4.28, 21.14], [-8.06, 1.43, 21.14], [-8.09, 2.84, 22.57], [-6.06, 2.79, 22.53], [-8.18, 1.25, 23.8], [-7.96, 4.12, 24.14], [-8.1, 0.04, 25.36], [-6.04, 0.25, 25.13], [-8.91, 1.59, 26.29], [-4.03, 0.72, 6.7], [-4.03, 0.01, 8.38], [-2.01, 5.47, 8.41], [-4.03, 4.08, 9.62], [-4.03, 1.38, 9.79], [-4.03, 2.85, 11.18], [-2.01, 2.85, 11.2], [-4.03, 1.43, 12.59], [-4.03, 4.28, 12.59], [-4.03, 0.0, 14.02], [-2.02, 0.0, 14.02], [-4.03, 4.28, 15.44], [-4.03, 1.43, 15.44], [-4.03, 2.85, 16.87], [-2.02, 2.85, 16.87], [-4.03, 1.43, 18.29], [-4.03, 4.28, 18.29], [-4.03, 0.0, 19.72], [-2.02, 0.0, 19.72], [-4.03, 4.28, 21.14], [-4.03, 1.43, 21.14], [-4.05, 2.86, 22.54], [-2.04, 2.96, 22.59], [-3.92, 1.24, 23.74], [-4.27, 4.03, 24.19], [-4.04, 0.03, 25.24], [-2.11, 5.18, 25.11], [-3.22, 1.46, 26.36], [-0.0, 0.72, 6.7], [-12.09, 0.01, 8.38], [-10.07, 5.47, 8.41], [-0.0, 4.08, 9.62], [-12.09, 1.38, 9.79], [-12.09, 2.85, 11.18], [-10.08, 2.85, 11.2], [0.0, 1.43, 12.59], [0.0, 4.28, 12.59], [0.0, 0.0, 14.02], [-10.08, 0.0, 14.02], [0.0, 4.28, 15.44], [0.0, 1.43, 15.44], [0.0, 2.85, 16.87], [-10.08, 2.85, 16.87], [0.0, 1.43, 18.29], [0.0, 4.28, 18.29], [0.0, 0.0, 19.72], [-10.08, 0.0, 19.72], [0.0, 4.28, 21.14], [0.0, 1.43, 21.14], [-12.12, 2.81, 22.6], [-10.1, 2.86, 22.57], [-0.18, 1.15, 23.79], [-12.02, 4.05, 24.16], [-0.1, 5.64, 25.42], [-10.06, 5.09, 25.59], [-11.5, 1.54, 26.21], [-11.95, 5.66, 38.04], [-10.93, 4.24, 37.49], [-1.72, 5.67, 37.45], [-9.73, 5.66, 37.02], [-11.32, 4.24, 35.69], [-10.2, 5.67, 35.17], [-1.14, 4.24, 35.14], [-9.09, 4.24, 34.62], [-10.71, 5.67, 33.34], [-9.6, 4.24, 32.81], [-0.52, 5.66, 32.8], [-8.48, 5.67, 32.27], [-10.1, 4.24, 30.99], [-8.98, 5.67, 30.44], [-12.01, 4.23, 30.45], [-1.82, 4.25, 29.91], [-9.47, 5.67, 28.63], [-2.25, 4.24, 28.11], [-11.4, 5.64, 28.22], [-1.16, 5.64, 27.5], [-5.9, 5.66, 38.04], [-4.88, 4.24, 37.49], [-7.77, 5.67, 37.45], [-3.68, 5.66, 37.02], [-5.27, 4.24, 35.69], [-4.16, 5.67, 35.17], [-7.18, 4.24, 35.14], [-3.04, 4.24, 34.62], [-4.66, 5.67, 33.34], [-3.55, 4.24, 32.81], [-6.57, 5.66, 32.8], [-2.43, 5.67, 32.26], [-4.05, 4.25, 30.99], [-2.94, 5.68, 30.42], [-5.96, 4.25, 30.46], [-7.86, 4.25, 29.93], [-3.43, 5.67, 28.59], [-8.32, 4.21, 28.14], [-5.37, 5.64, 28.05], [-7.31, 5.61, 27.42], [-11.95, 2.81, 38.04], [-10.93, 1.39, 37.49], [-1.72, 2.81, 37.45], [-9.73, 2.81, 37.02], [-11.32, 1.39, 35.69], [-10.2, 2.81, 35.17], [-1.14, 1.39, 35.14], [-9.09, 1.39, 34.62], [-10.71, 2.82, 33.34], [-9.6, 1.39, 32.81], [-0.52, 2.81, 32.8], [-8.48, 2.81, 32.27], [-10.1, 1.39, 30.99], [-8.98, 2.81, 30.45], [-12.01, 1.4, 30.47], [-1.81, 1.39, 29.87], [-9.48, 2.82, 28.65], [-2.29, 1.42, 28.05], [-11.45, 2.86, 28.16], [-1.22, 2.88, 27.56], [-5.9, 2.81, 38.04], [-4.88, 1.39, 37.49], [-7.77, 2.81, 37.45], [-3.68, 2.81, 37.02], [-5.27, 1.39, 35.69], [-4.16, 2.81, 35.17], [-7.18, 1.39, 35.14], [-3.04, 1.39, 34.62], [-4.66, 2.82, 33.34], [-3.55, 1.39, 32.81], [-6.57, 2.81, 32.8], [-2.43, 2.82, 32.26], [-4.05, 1.39, 30.98], [-2.93, 2.82, 30.44], [-5.95, 1.38, 30.45], [-7.86, 1.38, 29.89], [-3.42, 2.83, 28.63], [-8.34, 1.43, 28.07], [-5.38, 2.83, 28.18], [-7.24, 2.86, 27.6]], "largest_force_eV_per_A": 0.05}, "notes_on_the_results": {"known_limit": "Against measurements of liquid metals on crystals with a gap, this method's works of separation did worse than predicting no change. They are those of ideal, clean faces, and can be many times the measured ones, above all on diamond, SiC and nitrides. ", "warnings": ["ScF₃'s bare levels, and so the dipole, are those of its partly filled plane, and may be far from a real surface's. So may the line-up, where the crystals hardly bond.", "Alone, the slab of ScF₃ has rearranged, moving an atom of F by 1.4 Å. Its bare levels are that slab's, and the work is measured against it."]}, "run_times": ["structure search with the learned potential PET-MAD and D3 (164 atoms): 230 s on 16 vCPUs (Intel Xeon).", "r²SCAN+rVV10 potentials and edges of a bulk crystal in our DFT code (4 atoms): 6 s on 16 vCPUs (AMD EPYC).", "HSE06 band edges of a bulk crystal in our DFT code (4 atoms): 5 s on 16 vCPUs (AMD EPYC).", "r²SCAN+rVV10 relaxation of a slab in our DFT code, 3 runs (80 to 164 atoms): 102 to 740 s each on 16 vCPUs (Intel Xeon).", "r²SCAN+rVV10 single point of a slab in our DFT code (164 atoms): 286 s on 60 vCPUs (Intel Xeon).", "r²SCAN+rVV10 single point of a slab in our DFT code, 2 runs (80 to 84 atoms): 66 to 144 s each on 16 vCPUs (AMD EPYC, Intel Xeon)."]}